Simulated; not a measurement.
{"series": "Wet etching by NH₃, with 3 further water molecules: Si–NH₂, with NH₂ or OH on the centre", "what_changes": "the number of OH groups on the centre", "about": "These values are gathered from the members' own records, and the series may have further members that aren't given here. A pair of members is compared in the methods that have both. The methods disagree on it if two put it in opposite orders, each by more than any stated margin, and it's otherwise too close to tell if one is within that margin. Signs are counted likewise. A percentage is null where the mean size is within the margin. Agreement between methods doesn't show that they're right.", "quantities": [{"quantity": "the free-energy barrier at 25 °C, in kJ/mol, as the largest rise from the separate reactants, their complex or an intermediate", "methods_and_checks": ["Each cluster is a free molecule, whose name gives the bond that breaks after a dash, or as atoms 1 and 2 of its SMILES, and one step's rate isn't a film's etch rate. The functionals' values are def2-TZVPD single points by PySCF 2.15.1, in SMD water unless another continuum is named, on B3LYP-D4's structures, which a learned potential proposed, and with B3LYP-D4's vibrations. Any CCSD(T) is Psi4 1.11's DLPNO, with MP2's correction to the basis limit and ωB97M-V's solvation. The separate reactants are the cluster alone, and the etchant with its waters, each at 1 mol/L but for water, which is pure. Every method's barrier is along the path whose top is the lowest found by ωB97M-V, though it may start from a minimum beside that path, and every method's highest free energy is on that same path, which needn't be the lowest by the other methods. These calculations missed their check against measurements. ωB97M-V's barriers are 13 kJ/mol (17%) off on average for molecules in water, and order 49 of 53 clearly different pairs rightly, but its differences are about as far off as the measured ones are large. Against films' etch rates it's 27 kJ/mol (30%) off for Si, Ge and their compounds, and 44 (54%) too low for metals' oxides. It orders only 24 of 35 clear pairs of films rightly, and wrongly makes nitride faster than silica in dilute HF, and Ge slower than Si in H₂O₂."], "members": [{"member": "Si(NH₂)₃–NH₂", "note": "Associative.", "ωB97M-V": 71.8, "PBE0-D3(BJ)": 57.6, "r²SCAN-D4": 52.7, "LC-ωPBE-D3(BJ)": 63.3, "CCSD(T)": 76.3, "ωB97M-V in C-PCM": 87.5}, {"member": "Si(OH)₃–NH₂", "note": "Associative.", "ωB97M-V": 50.8, "PBE0-D3(BJ)": 50.4, "r²SCAN-D4": 42.2, "LC-ωPBE-D3(BJ)": 53.6, "CCSD(T)": 55.5, "ωB97M-V in C-PCM": 59.2}], "agreement": {"margin": 4.0, "all methods": {"on_each_member's_sign": {"agree": 2, "disagree": 0}, "on_each_pair's_order": {"agree": 1, "disagree": 0}}, "PBE0-D3(BJ) against ωB97M-V": {"on_each_member's_sign": {"agree": 2, "disagree": 0}, "on_each_pair's_order": {"agree": 1, "disagree": 0}, "mean_difference": -7.3, "mean_absolute_difference_as_percent_of_the_mean_size": 11.9, "mean_absolute_difference_in_changes_between_members_as_percent_of_their_mean_size": 65.7}, "r²SCAN-D4 against ωB97M-V": {"on_each_member's_sign": {"agree": 2, "disagree": 0}, "on_each_pair's_order": {"agree": 1, "disagree": 0}, "mean_difference": -13.8, "mean_absolute_difference_as_percent_of_the_mean_size": 22.6, "mean_absolute_difference_in_changes_between_members_as_percent_of_their_mean_size": 50.0}, "LC-ωPBE-D3(BJ) against ωB97M-V": {"on_each_member's_sign": {"agree": 2, "disagree": 0}, "on_each_pair's_order": {"agree": 1, "disagree": 0}, "mean_difference": -2.85, "mean_absolute_difference_as_percent_of_the_mean_size": 9.2, "mean_absolute_difference_in_changes_between_members_as_percent_of_their_mean_size": 53.8}, "CCSD(T) against ωB97M-V": {"on_each_member's_sign": {"agree": 2, "disagree": 0}, "on_each_pair's_order": {"agree": 1, "disagree": 0}, "mean_difference": 4.6, "mean_absolute_difference_as_percent_of_the_mean_size": 7.5, "mean_absolute_difference_in_changes_between_members_as_percent_of_their_mean_size": 1.0}, "ωB97M-V in C-PCM against ωB97M-V": {"on_each_member's_sign": {"agree": 2, "disagree": 0}, "on_each_pair's_order": {"agree": 1, "disagree": 0}, "mean_difference": 12.1, "mean_absolute_difference_as_percent_of_the_mean_size": 19.7, "mean_absolute_difference_in_changes_between_members_as_percent_of_their_mean_size": 34.8}}}, {"quantity": "the path's highest free energy above the separate reactants at 25 °C, in kJ/mol", "methods_and_checks": ["Each cluster is a free molecule, whose name gives the bond that breaks after a dash, or as atoms 1 and 2 of its SMILES, and one step's rate isn't a film's etch rate. The functionals' values are def2-TZVPD single points by PySCF 2.15.1, in SMD water unless another continuum is named, on B3LYP-D4's structures, which a learned potential proposed, and with B3LYP-D4's vibrations. Any CCSD(T) is Psi4 1.11's DLPNO, with MP2's correction to the basis limit and ωB97M-V's solvation. The separate reactants are the cluster alone, and the etchant with its waters, each at 1 mol/L but for water, which is pure. Every method's barrier is along the path whose top is the lowest found by ωB97M-V, though it may start from a minimum beside that path, and every method's highest free energy is on that same path, which needn't be the lowest by the other methods. These calculations missed their check against measurements. ωB97M-V's barriers are 13 kJ/mol (17%) off on average for molecules in water, and order 49 of 53 clearly different pairs rightly, but its differences are about as far off as the measured ones are large. Against films' etch rates it's 27 kJ/mol (30%) off for Si, Ge and their compounds, and 44 (54%) too low for metals' oxides. It orders only 24 of 35 clear pairs of films rightly, and wrongly makes nitride faster than silica in dilute HF, and Ge slower than Si in H₂O₂."], "members": [{"member": "Si(NH₂)₃–NH₂", "ωB97M-V": 71.8, "PBE0-D3(BJ)": 57.6, "r²SCAN-D4": 52.7, "LC-ωPBE-D3(BJ)": 63.3, "CCSD(T)": 76.3, "ωB97M-V in C-PCM": 87.5}, {"member": "Si(OH)₃–NH₂", "ωB97M-V": 50.8, "PBE0-D3(BJ)": 50.4, "r²SCAN-D4": 42.2, "LC-ωPBE-D3(BJ)": 53.6, "CCSD(T)": 55.5, "ωB97M-V in C-PCM": 59.2}], "agreement": {"margin": 4.0, "all methods": {"on_each_member's_sign": {"agree": 2, "disagree": 0}, "on_each_pair's_order": {"agree": 1, "disagree": 0}}, "PBE0-D3(BJ) against ωB97M-V": {"on_each_member's_sign": {"agree": 2, "disagree": 0}, "on_each_pair's_order": {"agree": 1, "disagree": 0}, "mean_difference": -7.3, "mean_absolute_difference_as_percent_of_the_mean_size": 11.9, "mean_absolute_difference_in_changes_between_members_as_percent_of_their_mean_size": 65.7}, "r²SCAN-D4 against ωB97M-V": {"on_each_member's_sign": {"agree": 2, "disagree": 0}, "on_each_pair's_order": {"agree": 1, "disagree": 0}, "mean_difference": -13.8, "mean_absolute_difference_as_percent_of_the_mean_size": 22.6, "mean_absolute_difference_in_changes_between_members_as_percent_of_their_mean_size": 50.0}, "LC-ωPBE-D3(BJ) against ωB97M-V": {"on_each_member's_sign": {"agree": 2, "disagree": 0}, "on_each_pair's_order": {"agree": 1, "disagree": 0}, "mean_difference": -2.85, "mean_absolute_difference_as_percent_of_the_mean_size": 9.2, "mean_absolute_difference_in_changes_between_members_as_percent_of_their_mean_size": 53.8}, "CCSD(T) against ωB97M-V": {"on_each_member's_sign": {"agree": 2, "disagree": 0}, "on_each_pair's_order": {"agree": 1, "disagree": 0}, "mean_difference": 4.6, "mean_absolute_difference_as_percent_of_the_mean_size": 7.5, "mean_absolute_difference_in_changes_between_members_as_percent_of_their_mean_size": 1.0}, "ωB97M-V in C-PCM against ωB97M-V": {"on_each_member's_sign": {"agree": 2, "disagree": 0}, "on_each_pair's_order": {"agree": 1, "disagree": 0}, "mean_difference": 12.1, "mean_absolute_difference_as_percent_of_the_mean_size": 19.7, "mean_absolute_difference_in_changes_between_members_as_percent_of_their_mean_size": 34.8}}}]}